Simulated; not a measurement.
{"material": "P6₃/mmc Sr(0001) on F-43m BAs(110)", "family": "metals on semiconductors and insulators", "design": {"substrate": "BAs", "film": "Sr", "fit": 1}, "method": "One abrupt interface between two stoichiometric slabs in vacuum, at 0 K, with the film strained to the substrate. Indices are on the axes of each space group's standard setting. Each crystal was relaxed beforehand in r²SCAN+rVV10 in VASP. The learned potential PET-MAD ranked its faces and endings, and with D3 chose the arrangement, and but for magnetic metals and some other magnets set the film's thinning and inner displacements and each slab's far face, which DFT holds as they are. r²SCAN+rVV10 in our DFT code (PAW, 480 eV, dipole correction) relaxed up to 6 Å on each side of the interface, and the same atoms of each slab alone, for up to three pairs of endings. The values are those of the pair with the highest work of separation less the cost of its two cuts, which is the potential's less what the bare slabs gain in DFT. Band edges are those of the unstrained bulk crystals in HSE06, plus any spin–orbit shift from r²SCAN in VASP, lined up by the atoms' potentials in each slab's middle, and followed to the interface along any field there.", "check_against_measurements": {"summary": "The barriers were compared with published measurements on 249 pairs, whatever face was measured and with a pair's two barriers related by its measured gap, and were 0.45 eV off for electrons and 0.53 for holes (root mean square), with the largest misses on wide gaps. Their differences between two substrates under one metal beat predicting none, though for electrons only narrowly without the gaps of over 5 eV, but those between two metals on one substrate didn't: they were 0.44 eV off against 0.38, though 70% of those measured at 0.2 eV or more had the right sign. The works were compared with those of 62 pairs, mostly from liquid drops on ceramics or glass and then raised by 28% (the median by which the solid metals' calculated surface energies exceed their liquids' measured surface tensions), and were 0.76 J/m² too high on average, most of all on nitrides, SiC and diamond, and their differences were worse than predicting none (1.04 against 0.54 J/m²). The dipole is unchecked. Where two metals' barriers were calculated to differ by 0.65 eV or more, the measured difference was typically a third of that, so a ranking of metals is the calculation's, and may not hold in real contacts. The 25 electron barriers that were calculated at 0.6 eV or less, with 1.5 eV or more for holes, were 0.5 eV too low on average. About a fifth of the library was added after this comparison: most of its magnets, ordered alloys and semimetals, every crystal of over 24 atoms, and those with Pr, Nd or a noble gas. Eleven electron barriers with those metals, seven of them Cr's, were then 0.77 eV off, or 0.43 without Cr on BN, which was 2.2 eV too low. Three more were stopped unfinished.", "properties": {"electron barrier": {"bar": "missed, with an error in a change of substrate of 0.63 eV, against a bar of 0.40 and 1.31 for predicting no change", "least_change_taken_as_resolved": "0.65 eV"}, "hole barrier": {"bar": "missed, with an error in a change of substrate of 0.80 eV, against a bar of 0.40 and 1.71 for predicting no change", "least_change_taken_as_resolved": "0.8 eV"}}, "failed": {"a barrier's change between two metals on one substrate": "an error of 0.44 eV, against a bar of 0.40 and 0.38 for predicting no change", "work of separation": "an error in a change of 1.04 J/m², against a bar of 0.45 and 0.54 for predicting no change"}}, "known_limit": "Against measurements of liquid metals on crystals with a gap, this method's works of separation did worse than predicting no change. They are those of ideal, clean faces, and can be many times the measured ones, above all on diamond, SiC and nitrides. Our DFT code often warns that a k-mesh, which is shifted off Γ, lacks the crystal's symmetry. For 107 bulk crystals with that warning, the HSE06 gaps were within 0.1 eV of VASP's. Its effect on the slabs is untested.", "warnings": ["Nothing tests how far the two crystals would react in time, or whether this interface could be grown. Other faces, endings or oxygen contents can give very different values."], "caution": "Some of these results are doubtful; see the notes after them.", "substrate": {"formula": "BAs", "space_group": "F-43m", "lattice_lengths_A": [4.78, 4.78, 4.78], "face": "(110)", "cells_in_the_ending": 1, "outer_planes_before_relaxing": "BAs, BAs at 1.7 Å", "on_the_relaxed_bare_face": "each element's outermost atom lies at a depth of 0.0 Å for As and 0.5 Å for B", "hse06_gap_eV": 1.75, "r2scan_rvv10_gap_without_spin_orbit_coupling_eV": 1.34, "spin_orbit_coupling_included": true, "bare_ionisation_energy_eV": 5.45, "bare_electron_affinity_eV": 3.69}, "film": {"formula": "Sr", "space_group": "P6_3/mmc", "lattice_lengths_A": [4.275, 4.275, 7.102], "face": "(0001)", "cells_in_the_ending": 1, "outer_planes_before_relaxing": "Sr, Sr at 3.6 Å", "note": "The lattice lengths are the unstrained crystal's, and the bare levels the strained film's.", "bare_work_function_eV": 2.76}, "fit": "8 cells of Sr(0001) on 8 of BAs(110), with [1-540] along [3-3-2], in 129.3 Å² and 256 atoms; the film is strained by +3.8% and −1.7% in the plane and −0.4% along its normal", "values": {"electron_barrier_eV": 1.31, "hole_barrier_eV": 0.44, "work_of_separation_J_per_m2": 1.64, "shortest_distance_across_A": 2.72, "interface_dipole_eV": -2.25}, "standard_errors": {}, "definitions": {"electron_barrier_eV": "The substrate's conduction edge less the Fermi level.", "hole_barrier_eV": "The Fermi level less the substrate's valence edge.", "work_of_separation_J_per_m2": "The energy to part the interface into two relaxed slabs, with the film still strained.", "shortest_distance_across_A": "The shortest distance between an atom of the substrate and one of the film.", "interface_dipole_eV": "How far joining raises the film's levels against the substrate's, from where a common vacuum level puts them."}, "search": ["the learned potential PET-MAD, with D3's dispersion, relaxed 32 placings, and has a work of separation of 1.66 J/m² for this one", "BAs ends, before relaxing and in one cell of its face, in BAs, BAs at 1.7 Å", "Sr ends, before relaxing and in one cell of its face, in Sr, Sr at 3.6 Å"], "other_endings": [], "bonding": "shortest distance across 2.72 Å (Sr–B, the film's atom first); contacts within 1.17 times their covalent radii and 0.7 Å of both atoms' shortest: Sr–B 8.5 per nm² at 2.72–3.12 Å, Sr–As 11.6 per nm² at 2.87–3.25 Å", "structure": {"cell_A": [[-10.141, -4.78, 0.0], [6.761, -9.561, 0.0], [0.0, 0.0, 48.0]], "symbols": "B As B As B As B As B As B As B As B As B As B As B As B As B As B As B As B As B As B As B As B As B As B As B As B As B As B As B As B As B As B As B As B As B As B As B As B As B As B As B As B As B As B As B As B As B As B As B As B As B As B As B As B As B As B As B As B As B As B As B As B As B As B As B As B As B As B As B As B As B As B As B As B As B As B As B As B As B As B As B As B As B As B As B As B As B As B As B As B As B As B As B As B As B As B As B As B As B As B As B As B As B As B As B As B As B As B As B As B As B As B As B As B As Sr Sr Sr Sr Sr Sr Sr Sr Sr Sr Sr Sr Sr Sr Sr Sr Sr Sr Sr Sr Sr Sr Sr Sr Sr Sr Sr Sr Sr Sr Sr Sr", "substrate_atoms": 224, "positions_from_the_learned_potential_A": [[-5.07, -2.66, 7.11], [-6.76, -3.66, 6.58], [-0.0, -9.57, 8.41], [1.69, -10.73, 8.42], [-5.07, -2.4, 10.13], [-6.76, -3.59, 10.11], [-6.76, -4.78, 11.8], [1.69, -10.76, 11.8], [1.69, -11.95, 13.49], [-6.76, -3.59, 13.49], [-6.76, -4.78, 15.18], [1.69, -10.76, 15.18], [-5.07, -2.39, 16.87], [-6.76, -3.59, 16.87], [0.0, -9.56, 18.56], [1.69, -10.76, 18.56], [1.69, -11.95, 20.25], [-6.76, -3.59, 20.25], [-6.76, -4.78, 21.94], [1.69, -10.76, 21.94], [-5.07, -2.39, 23.63], [-6.76, -3.59, 23.63], [-6.75, -4.8, 25.29], [1.71, -10.75, 25.32], [-5.03, -2.39, 27.0], [-6.74, -3.53, 26.95], [-6.8, -4.92, 28.34], [1.74, -10.74, 28.77], [-1.69, -7.44, 7.11], [-3.38, -8.44, 6.58], [-3.38, -4.79, 8.41], [-1.69, -5.95, 8.42], [-1.69, -7.18, 10.13], [-3.38, -8.37, 10.11], [-3.38, -9.56, 11.8], [-1.69, -5.98, 11.8], [-1.69, -7.17, 13.49], [-3.38, -8.37, 13.49], [-3.38, -9.56, 15.18], [-1.69, -5.98, 15.18], [-1.69, -7.17, 16.87], [-3.38, -8.37, 16.87], [-3.38, -4.78, 18.56], [-1.69, -5.98, 18.56], [-1.69, -7.17, 20.25], [-3.38, -8.37, 20.25], [-3.38, -9.56, 21.94], [-1.69, -5.98, 21.94], [-1.69, -7.17, 23.63], [-3.38, -8.37, 23.63], [-3.39, -9.57, 25.29], [-1.69, -5.97, 25.31], [-1.7, -7.18, 26.97], [-3.37, -8.37, 26.99], [-3.31, -9.75, 28.43], [-1.77, -6.09, 28.73], [-1.69, -2.66, 7.11], [-3.38, -3.66, 6.58], [3.38, -9.57, 8.41], [-1.69, -1.17, 8.42], [-1.69, -2.4, 10.13], [-3.38, -3.59, 10.11], [-3.38, -4.78, 11.8], [-1.69, -1.2, 11.8], [-1.69, -2.39, 13.49], [-3.38, -3.59, 13.49], [-3.38, -4.78, 15.18], [-1.69, -1.2, 15.18], [-1.69, -2.39, 16.87], [-3.38, -3.59, 16.87], [3.38, -9.56, 18.56], [-1.69, -1.2, 18.56], [-1.69, -2.39, 20.25], [-3.38, -3.59, 20.25], [-3.38, -4.78, 21.94], [-1.69, -1.2, 21.94], [-1.69, -2.39, 23.63], [-3.38, -3.59, 23.63], [-3.38, -4.79, 25.32], [-1.69, -1.21, 25.33], [-1.7, -2.43, 27.02], [-3.38, -3.61, 27.05], [-3.46, -4.81, 28.7], [-1.68, -1.25, 28.8], [1.69, -7.44, 7.11], [-0.0, -8.44, 6.58], [-0.0, -4.79, 8.41], [1.69, -5.95, 8.42], [1.69, -7.18, 10.13], [0.0, -8.37, 10.11], [0.0, -9.56, 11.8], [1.69, -5.98, 11.8], [1.69, -7.17, 13.49], [-0.0, -8.37, 13.49], [0.0, -9.56, 15.18], [1.69, -5.98, 15.18], [1.69, -7.17, 16.87], [-0.0, -8.37, 16.87], [-0.0, -4.78, 18.56], [1.69, -5.98, 18.56], [1.69, -7.17, 20.25], [-0.0, -8.37, 20.25], [0.0, -9.56, 21.94], [1.69, -5.98, 21.94], [1.69, -7.17, 23.63], [-0.0, -8.37, 23.63], [0.01, -9.57, 25.29], [1.69, -5.97, 25.32], [1.71, -7.17, 27.0], [0.01, -8.33, 26.97], [0.04, -9.77, 28.34], [1.65, -6.05, 28.76], [1.69, -2.66, 7.11], [-0.0, -3.66, 6.58], [-0.0, -0.0, 8.41], [-8.45, -5.95, 8.42], [1.69, -2.4, 10.13], [0.0, -3.59, 10.11], [0.0, -4.78, 11.8], [-8.45, -5.98, 11.8], [1.69, -2.39, 13.49], [0.0, -3.59, 13.49], [0.0, -4.78, 15.18], [-8.45, -5.98, 15.18], [1.69, -2.39, 16.87], [-0.0, -3.59, 16.87], [-0.0, -0.0, 18.56], [-8.45, -5.98, 18.56], [1.69, -2.39, 20.25], [-0.0, -3.59, 20.25], [0.0, -4.78, 21.94], [-8.45, -5.98, 21.94], [1.69, -2.39, 23.63], [0.0, -3.59, 23.63], [-0.0, -4.78, 25.33], [-8.44, -6.0, 25.33], [1.68, -2.47, 27.02], [-0.03, -3.63, 27.08], [-0.05, -4.85, 28.73], [-8.47, -5.9, 28.73], [-1.69, -12.22, 7.11], [-3.38, -13.22, 6.58], [-3.38, -9.57, 8.41], [-1.69, -10.73, 8.42], [-1.69, -11.96, 10.13], [-3.38, -13.15, 10.11], [0.0, 0.0, 11.8], [-1.69, -10.76, 11.8], [-1.69, -11.95, 13.49], [-3.38, -13.15, 13.49], [0.0, 0.0, 15.18], [-1.69, -10.76, 15.18], [-1.69, -11.95, 16.87], [-3.38, -13.15, 16.87], [-3.38, -9.56, 18.56], [-1.69, -10.76, 18.56], [-1.69, -11.95, 20.25], [-3.38, -13.15, 20.25], [0.0, 0.0, 21.94], [-1.69, -10.76, 21.94], [-1.69, -11.95, 23.63], [-3.38, -13.15, 23.63], [0.0, -0.03, 25.29], [-1.7, -10.74, 25.3], [-1.68, -11.97, 26.96], [-3.4, -13.11, 26.95], [-0.04, -0.18, 28.34], [-1.62, -10.81, 28.76], [5.07, -7.44, 7.11], [3.38, -8.44, 6.58], [3.38, -4.79, 8.41], [-5.07, -10.73, 8.42], [5.07, -7.18, 10.13], [3.38, -8.37, 10.11], [3.38, -9.56, 11.8], [-5.07, -10.76, 11.8], [5.07, -7.17, 13.49], [3.38, -8.37, 13.49], [3.38, -9.56, 15.18], [-5.07, -10.76, 15.18], [5.07, -7.17, 16.87], [3.38, -8.37, 16.87], [3.38, -4.78, 18.56], [-5.07, -10.76, 18.56], [5.07, -7.17, 20.25], [3.38, -8.37, 20.25], [3.38, -9.56, 21.94], [-5.07, -10.76, 21.94], [5.07, -7.17, 23.63], [3.38, -8.37, 23.63], [3.39, -9.56, 25.32], [-5.08, -10.75, 25.3], [5.06, -7.17, 26.96], [3.39, -8.36, 27.03], [3.42, -9.51, 28.69], [-5.0, -10.84, 28.72], [-5.07, -7.44, 7.11], [-6.76, -8.44, 6.58], [-6.76, -4.79, 8.41], [-5.07, -5.95, 8.42], [-5.07, -7.18, 10.13], [-6.76, -8.37, 10.11], [3.38, -4.78, 11.8], [-5.07, -5.98, 11.8], [-5.07, -7.17, 13.49], [-6.76, -8.37, 13.49], [3.38, -4.78, 15.18], [-5.07, -5.98, 15.18], [-5.07, -7.17, 16.87], [-6.76, -8.37, 16.87], [-6.76, -4.78, 18.56], [-5.07, -5.98, 18.56], [-5.07, -7.17, 20.25], [-6.76, -8.37, 20.25], [3.38, -4.78, 21.94], [-5.07, -5.98, 21.94], [-5.07, -7.17, 23.63], [-6.76, -8.37, 23.63], [3.37, -4.79, 25.33], [-5.07, -5.99, 25.32], [-5.09, -7.22, 27.0], [-6.76, -8.43, 27.09], [-6.71, -9.62, 28.81], [-5.14, -5.99, 28.7], [-3.97, -5.6, 41.42], [-5.71, -3.91, 37.99], [-3.96, -5.52, 34.42], [-5.7, -3.65, 30.59], [-2.7, -9.78, 41.42], [-4.44, -8.1, 37.99], [-2.68, -9.8, 34.27], [-4.4, -8.2, 30.57], [-8.19, -4.41, 41.42], [-3.17, -12.28, 37.99], [-8.17, -4.47, 34.38], [-3.19, -12.8, 30.56], [-6.93, -8.59, 41.42], [1.48, -2.12, 37.99], [-6.83, -8.58, 34.53], [1.67, -3.38, 30.62], [4.48, -7.99, 41.42], [2.74, -6.3, 37.99], [4.56, -8.02, 34.68], [3.41, -6.58, 31.16], [-1.01, -2.61, 41.42], [4.01, -10.49, 37.99], [-1.0, -2.56, 34.61], [3.51, -10.32, 31.34], [0.26, -6.8, 41.42], [-1.48, -5.11, 37.99], [0.31, -6.67, 34.43], [-1.81, -4.2, 30.91], [1.52, -10.98, 41.42], [-0.21, -9.29, 37.99], [1.4, -10.92, 34.58], [-0.12, -8.12, 30.54]], "relaxed_positions_A": [[-5.07, -2.66, 7.11], [-6.76, -3.66, 6.58], [-0.0, -9.57, 8.41], [1.69, -10.73, 8.42], [-5.07, -2.4, 10.13], [-6.76, -3.59, 10.11], [-6.76, -4.78, 11.8], [1.69, -10.76, 11.8], [1.69, -11.95, 13.49], [-6.76, -3.59, 13.49], [-6.76, -4.78, 15.18], [1.69, -10.76, 15.18], [-5.07, -2.39, 16.87], [-6.76, -3.59, 16.87], [0.0, -9.56, 18.56], [1.69, -10.76, 18.56], [1.69, -11.95, 20.25], [-6.76, -3.59, 20.25], [-6.76, -4.78, 21.94], [1.69, -10.76, 21.94], [-5.07, -2.39, 23.63], [-6.76, -3.59, 23.63], [-6.75, -4.8, 25.3], [1.71, -10.74, 25.32], [-5.04, -2.38, 26.99], [-6.74, -3.54, 26.96], [-6.77, -4.92, 28.38], [1.78, -10.73, 28.78], [-1.69, -7.44, 7.11], [-3.38, -8.44, 6.58], [-3.38, -4.79, 8.41], [-1.69, -5.95, 8.42], [-1.69, -7.18, 10.13], [-3.38, -8.37, 10.11], [-3.38, -9.56, 11.8], [-1.69, -5.98, 11.8], [-1.69, -7.17, 13.49], [-3.38, -8.37, 13.49], [-3.38, -9.56, 15.18], [-1.69, -5.98, 15.18], [-1.69, -7.17, 16.87], [-3.38, -8.37, 16.87], [-3.38, -4.78, 18.56], [-1.69, -5.98, 18.56], [-1.69, -7.17, 20.25], [-3.38, -8.37, 20.25], [-3.38, -9.56, 21.94], [-1.69, -5.98, 21.94], [-1.69, -7.17, 23.63], [-3.38, -8.37, 23.63], [-3.39, -9.56, 25.31], [-1.69, -5.97, 25.32], [-1.71, -7.19, 26.98], [-3.36, -8.4, 27.04], [-3.28, -9.64, 28.69], [-1.76, -6.04, 28.71], [-1.69, -2.66, 7.11], [-3.38, -3.66, 6.58], [3.38, -9.57, 8.41], [-1.69, -1.17, 8.42], [-1.69, -2.4, 10.13], [-3.38, -3.59, 10.11], [-3.38, -4.78, 11.8], [-1.69, -1.2, 11.8], [-1.69, -2.39, 13.49], [-3.38, -3.59, 13.49], [-3.38, -4.78, 15.18], [-1.69, -1.2, 15.18], [-1.69, -2.39, 16.87], [-3.38, -3.59, 16.87], [3.38, -9.56, 18.56], [-1.69, -1.2, 18.56], [-1.69, -2.39, 20.25], [-3.38, -3.59, 20.25], [-3.38, -4.78, 21.94], [-1.69, -1.2, 21.94], [-1.69, -2.39, 23.63], [-3.38, -3.59, 23.63], [-3.38, -4.78, 25.33], [-1.69, -1.2, 25.34], [-1.69, -2.41, 27.01], [-3.38, -3.59, 27.06], [-3.44, -4.81, 28.69], [-1.67, -1.23, 28.79], [1.69, -7.44, 7.11], [-0.0, -8.44, 6.58], [-0.0, -4.79, 8.41], [1.69, -5.95, 8.42], [1.69, -7.18, 10.13], [0.0, -8.37, 10.11], [0.0, -9.56, 11.8], [1.69, -5.98, 11.8], [1.69, -7.17, 13.49], [0.0, -8.37, 13.49], [0.0, -9.56, 15.18], [1.69, -5.98, 15.18], [1.69, -7.17, 16.87], [0.0, -8.37, 16.87], [0.0, -4.78, 18.56], [1.69, -5.98, 18.56], [1.69, -7.17, 20.25], [0.0, -8.37, 20.25], [0.0, -9.56, 21.94], [1.69, -5.98, 21.94], [1.69, -7.17, 23.63], [0.0, -8.37, 23.63], [0.0, -9.58, 25.29], [1.69, -5.97, 25.32], [1.7, -7.17, 27.0], [0.01, -8.35, 26.98], [0.06, -9.83, 28.34], [1.59, -6.06, 28.75], [1.69, -2.66, 7.11], [-0.0, -3.66, 6.58], [-0.0, -0.0, 8.41], [-8.45, -5.95, 8.42], [1.69, -2.4, 10.13], [0.0, -3.59, 10.11], [0.0, -4.78, 11.8], [-8.45, -5.98, 11.8], [1.69, -2.39, 13.49], [0.0, -3.59, 13.49], [0.0, -4.78, 15.18], [-8.45, -5.98, 15.18], [1.69, -2.39, 16.87], [0.0, -3.59, 16.87], [0.0, 0.0, 18.56], [-8.45, -5.98, 18.56], [1.69, -2.39, 20.25], [0.0, -3.59, 20.25], [0.0, -4.78, 21.94], [-8.45, -5.98, 21.94], [1.69, -2.39, 23.63], [0.0, -3.59, 23.63], [0.0, -4.78, 25.33], [-8.44, -6.0, 25.34], [1.68, -2.46, 27.0], [-0.02, -3.61, 27.07], [-0.06, -4.81, 28.75], [-8.45, -5.9, 28.76], [-1.69, -12.22, 7.11], [-3.38, -13.22, 6.58], [-3.38, -9.57, 8.41], [-1.69, -10.73, 8.42], [-1.69, -11.96, 10.13], [-3.38, -13.15, 10.11], [0.0, 0.0, 11.8], [-1.69, -10.76, 11.8], [-1.69, -11.95, 13.49], [-3.38, -13.15, 13.49], [0.0, 0.0, 15.18], [-1.69, -10.76, 15.18], [-1.69, -11.95, 16.87], [-3.38, -13.15, 16.87], [-3.38, -9.56, 18.56], [-1.69, -10.76, 18.56], [-1.69, -11.95, 20.25], [-3.38, -13.15, 20.25], [0.0, 0.0, 21.94], [-1.69, -10.76, 21.94], [-1.69, -11.95, 23.63], [-3.38, -13.15, 23.63], [0.01, -0.03, 25.29], [-1.69, -10.74, 25.31], [-1.67, -11.96, 26.95], [-3.39, -13.11, 26.96], [-0.01, -0.2, 28.36], [-1.63, -10.85, 28.76], [5.07, -7.44, 7.11], [3.38, -8.44, 6.58], [3.38, -4.79, 8.41], [-5.07, -10.73, 8.42], [5.07, -7.18, 10.13], [3.38, -8.37, 10.11], [3.38, -9.56, 11.8], [-5.07, -10.76, 11.8], [5.07, -7.17, 13.49], [3.38, -8.37, 13.49], [3.38, -9.56, 15.18], [-5.07, -10.76, 15.18], [5.07, -7.17, 16.87], [3.38, -8.37, 16.87], [3.38, -4.78, 18.56], [-5.07, -10.76, 18.56], [5.07, -7.17, 20.25], [3.38, -8.37, 20.25], [3.38, -9.56, 21.94], [-5.07, -10.76, 21.94], [5.07, -7.17, 23.63], [3.38, -8.37, 23.63], [3.39, -9.55, 25.33], [-5.08, -10.74, 25.32], [5.07, -7.16, 26.98], [3.4, -8.35, 27.05], [3.44, -9.49, 28.74], [-4.99, -10.82, 28.75], [-5.07, -7.44, 7.11], [-6.76, -8.44, 6.58], [-6.76, -4.79, 8.41], [-5.07, -5.95, 8.42], [-5.07, -7.18, 10.13], [-6.76, -8.37, 10.11], [3.38, -4.78, 11.8], [-5.07, -5.98, 11.8], [-5.07, -7.17, 13.49], [-6.76, -8.37, 13.49], [3.38, -4.78, 15.18], [-5.07, -5.98, 15.18], [-5.07, -7.17, 16.87], [-6.76, -8.37, 16.87], [-6.76, -4.78, 18.56], [-5.07, -5.98, 18.56], [-5.07, -7.17, 20.25], [-6.76, -8.37, 20.25], [3.38, -4.78, 21.94], [-5.07, -5.98, 21.94], [-5.07, -7.17, 23.63], [-6.76, -8.37, 23.63], [3.37, -4.78, 25.34], [-5.07, -6.0, 25.34], [-5.08, -7.23, 27.01], [-6.76, -8.43, 27.12], [-6.74, -9.65, 28.84], [-5.1, -5.99, 28.73], [-3.92, -5.63, 41.53], [-5.66, -3.94, 38.1], [-3.93, -5.58, 34.46], [-5.8, -3.63, 30.62], [-2.65, -9.81, 41.53], [-4.39, -8.13, 38.1], [-2.63, -9.84, 34.36], [-4.63, -8.28, 30.69], [-8.14, -4.44, 41.53], [-3.12, -12.31, 38.1], [-8.16, -4.5, 34.46], [-3.23, -12.82, 30.6], [-6.88, -8.62, 41.53], [1.53, -2.15, 38.1], [-6.83, -8.65, 34.58], [1.64, -3.43, 30.63], [4.53, -8.02, 41.53], [2.79, -6.33, 38.1], [4.58, -8.04, 34.72], [3.28, -6.83, 31.01], [-0.96, -2.64, 41.53], [4.06, -10.52, 38.1], [-0.95, -2.61, 34.67], [3.51, -10.45, 31.36], [0.31, -6.83, 41.53], [-1.43, -5.14, 38.1], [0.33, -6.79, 34.44], [-1.82, -4.25, 30.95], [1.57, -11.01, 41.53], [-0.16, -9.32, 38.1], [1.47, -11.01, 34.66], [-0.58, -8.31, 30.51]], "largest_force_eV_per_A": 0.066}, "notes_on_the_results": {"warnings": ["Alone, the slab of BAs has states deep in its gap, as a face that isn't fully reconstructed does. Its bare levels, the dipole and the work may therefore be far from a real surface's, and so may the line-up where the crystals hardly bond.", "The joined cell has rearranged, moving an atom of Sr in Sr by 1.4 Å, and another search could end elsewhere."]}, "run_times": ["structure search with the learned potential PET-MAD and D3 (256 atoms): 679 s on 16 vCPUs (AMD EPYC).", "r²SCAN+rVV10 potentials and edges of a bulk crystal in our DFT code (2 atoms): 4 s on 16 vCPUs (AMD EPYC).", "HSE06 band edges of a bulk crystal in our DFT code (2 atoms): 8 s on 16 vCPUs (Intel Xeon).", "r²SCAN+rVV10 relaxation of a slab in our DFT code, 3 runs (32 to 256 atoms): 37 to 6,153 s each on 16 vCPUs (AMD EPYC).", "r²SCAN+rVV10 single point of a slab in our DFT code (256 atoms): 3,110 s on 60 vCPUs (Intel Xeon).", "r²SCAN+rVV10 relaxation of a slab in our DFT code (224 atoms): 386 s on 16 vCPUs (AMD EPYC).", "r²SCAN+rVV10 single point of a slab in our DFT code (224 atoms): 404 s on 16 vCPUs (AMD EPYC).", "r²SCAN+rVV10 single point of a slab in our DFT code (32 atoms): 114 s on 16 vCPUs (AMD EPYC)."]}